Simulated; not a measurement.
{"property": "nucleation of a metal on a surface: a small cluster, flat against heaped", "metal": "Sn", "atoms": 6, "substrate": "bare MgO(100)", "series": ["Sn clusters on bare MgO(100), by the number of atoms", "Clusters of 6 atoms on bare MgO(100), by the metal", "Clusters of 6 Sn atoms, by the substrate"], "slab": "The slab was cut from the bulk crystal, with 3 planes, of which the lowest is held. Its back is bare and relaxed. Its cell has 96 atoms.", "method": "Plane-wave PAW DFT, with a dipole correction, a 2×2 k-mesh shifted off Γ and 0.03 eV of Gaussian smearing, from which the energies are extrapolated to none. r²SCAN+rVV10 (cutoff 570 eV) chose the structures. PBEsol (510 eV) and rev-vdW-DF2 (510 eV) relaxed those again wherever they give a value, with no wider search. All are on r²SCAN+rVV10's lattice. HSE06+D3(BJ) (510 eV) gives single points on r²SCAN+rVV10's structures. In the DFT code each final energy had a search for lower electronic states with collinear spins, which doesn't try every magnetic order. There is no spin–orbit, zero-point or thermal term, and no vibrations were calculated. The free atom is in each method's lowest state, which needn't be the real atom's.", "search": "The learned potentials PET-MAD-S v1.6.0 and PET-OMat-S v1.0.0 (with D3) and a third one relaxed 490 random, grown and altered starts, and any that split or came within 4.3 Å of its periodic image was dropped. r²SCAN+rVV10 at 450 eV on a 1×1 k-mesh shifted off Γ began to relax 21 of their low structures, and went on with 8, of which 4 had the full settings. A potential also chose some of the relaxations' steps, but every structure here ends on DFT's own forces (at most 0.06 eV/Å, or 0.08 in the other relaxed methods).", "definitions": "A cluster is heaped if an atom sits on top of others, or stands over 1.2 Å above one and clearly further from the slab, so an upright one counts. Any other is called flat, and can be tilted, puckered or even three-dimensional. Either may be a saddle. One under which a bond of the slab has parted counts apart, as reacted. Reactions, alloying and defects weren't searched for. But for their difference, the energies are of the lower of flat and heaped, and a positive binding is a gain.", "known_errors": "This method missed our own marks against measurements. In r²SCAN+rVV10, dimers' binding on metals had a median error of 47% (0.09 eV; always guessing the measured median gives 34%), too strong in 6 of 14, with the right sign in 10 of 11 changes over 0.1 eV. Lone atoms' binding, nearly all on metals, had a median error of 26% (0.53 eV; always guessing the measured median gives 15%), too strong in 21 of 26, with the right sign in 48 of 62 changes over 0.1 eV. Whether the flat cluster of six is the lower gave the observed wetting in 50 of 59 pairs, and wrongly said 'wets' in 9 and 'does not wet' in 0, while guessing that metals alone are wetted gets 50. No nitride, silica or passivated face was among these. A search of twice the effort from another seed, on 25 random pairs of this sort, ended over 0.1 eV lower for 8 of 129 structures and as much higher for 1 (by at most 1.2 eV, or 11% of that one's binding against free atoms). It found 6 forms that the first hadn't, and missed 3. With a denser mesh (and a metal one layer thicker) or a wider sheet, the binding per atom of 12 clusters of four against free atoms moved by at most 0.09 eV (2%). Heaped less flat moved by at most 0.11 eV (10% of its mean size), but for one case whose new search missed the lowest heap, by 2.0 eV.", "doubts": ["Some of these results are doubtful; see the notes after them."], "note": "Its flat form's atoms differ in height by 1.0 Å, so that form isn't a level layer.", "energies_eV": {"heaped less flat, for the whole cluster (positive if flat is lower)": {"r²SCAN+rVV10": -0.86, "PBEsol": -0.95, "rev-vdW-DF2": -0.92, "HSE06+D3(BJ)": -0.61}, "binding per atom, against lone adatoms": {"r²SCAN+rVV10": 1.36, "PBEsol": 1.64, "rev-vdW-DF2": 1.52, "HSE06+D3(BJ)": 1.4}, "binding of the last atom, against a lone adatom": {"r²SCAN+rVV10": 1.9, "PBEsol": 2.21, "rev-vdW-DF2": 2.08}, "binding per atom, against free atoms": {"r²SCAN+rVV10": 2.88, "PBEsol": 3.04, "rev-vdW-DF2": 2.82, "HSE06+D3(BJ)": 2.97}, "binding against two clusters, of 4 and 2 atoms": {"r²SCAN+rVV10": 1.57, "PBEsol": 1.79, "rev-vdW-DF2": 1.68, "HSE06+D3(BJ)": 1.49}, "binding against two clusters, of 3 and 3 atoms": {"r²SCAN+rVV10": 2.5, "PBEsol": 2.78, "rev-vdW-DF2": 2.67}}, "agreement_on_the_sign": {"heaped less flat, for the whole cluster (positive if flat is lower)": "all 4 methods agree", "binding per atom, against lone adatoms": "all 4 methods agree"}, "structures_in_r²SCAN+rVV10": {"surface_cell_ang": [[11.87, 0.0], [0.0, 11.87]], "flat": {"shape": "planar", "raised_atoms": 0, "distances_between_neighbours_ang": [2.75, 2.75, 2.77, 2.77, 2.94, 2.94, 3.06, 3.06], "each_atom's_nearest_in_the_slab_ang": ["O 2.61", "O 3.25", "O 2.61", "O 2.23", "Mg 3.45", "Mg 3.45"], "heights_over_the_clean_slab's_highest_atom_but_H_ang": [2.64, 3.21, 2.64, 2.39, 3.44, 3.44], "largest_move_of_a_slab_atom_but_H_ang": 0.17, "bader_charge_e": -0.2, "atoms'_Hirshfeld_moments_muB": [0.0, 0.0, 0.0, 0.0, 0.0, 0.0], "moment_of_the_cell_muB": 0.0, "highest_filled_and_lowest_empty_level_on_the_mesh_from_the_vacuum_eV": [-4.4, -3.35], "binding_within_the_cluster_lifted_off_and_frozen_eV": 13.84, "binding_of_that_frozen_cluster_to_the_slab_eV": 2.59, "distance_to_its_periodic_image_ang": 6.8, "atoms_from_its_middle_ang": ["Sn 0.81 2.02 -0.32", "Sn 0.98 -0.98 0.25", "Sn -2.02 -0.81 -0.32", "Sn -2.12 2.12 -0.57", "Sn 3.12 0.77 0.48", "Sn -0.77 -3.12 0.48"], "nearest_slab_atoms_ang": ["O -1.99 1.99 -2.80", "O -2.00 -0.95 -2.93", "O 0.96 2.00 -2.93", "Mg -3.53 3.53 -3.00", "O 0.99 -0.99 -3.00", "Mg -0.47 3.55 -3.00", "Mg -3.55 0.47 -3.00", "Mg -0.45 0.45 -3.00"]}, "heaped": {"shape": "three-dimensional", "raised_atoms": 4, "distances_between_neighbours_ang": [2.86, 2.86, 2.87, 2.88, 2.98, 2.98, 2.99, 3.01, 3.08, 3.1, 3.4, 3.43, 3.61], "each_atom's_nearest_in_the_slab_ang": ["O 5.81", "Mg 4.08", "O 3.04", "O 2.28", "O 4.95", "Mg 3.77"], "heights_over_the_clean_slab's_highest_atom_but_H_ang": [5.65, 3.99, 3.0, 2.38, 4.93, 3.61], "largest_move_of_a_slab_atom_but_H_ang": 0.11, "bader_charge_e": -0.14, "atoms'_Hirshfeld_moments_muB": [0.0, 0.0, 0.0, 0.0, 0.0, 0.0], "moment_of_the_cell_muB": 0.0, "highest_filled_and_lowest_empty_level_on_the_mesh_from_the_vacuum_eV": [-5.08, -2.95], "binding_within_the_cluster_lifted_off_and_frozen_eV": 15.9, "binding_of_that_frozen_cluster_to_the_slab_eV": 1.39, "distance_to_its_periodic_image_ang": 7.3, "atoms_from_its_middle_ang": ["Sn -0.14 0.64 1.72", "Sn 2.29 0.16 0.07", "Sn 0.05 2.06 -0.93", "Sn 0.15 -0.85 -1.55", "Sn -0.09 -2.13 1.00", "Sn -2.26 0.12 -0.32"], "nearest_slab_atoms_ang": ["O 0.19 -1.07 -3.82", "O 0.19 1.90 -3.96", "Mg -1.36 0.48 -3.96", "Mg 1.73 0.48 -3.96", "Mg -1.34 -2.58 -3.97", "Mg 1.72 -2.58 -3.97"]}}, "states_in_HSE06+D3(BJ)": {"flat": {"moment_of_the_cell_muB": 0.0, "highest_filled_and_lowest_empty_level_on_the_mesh_from_the_vacuum_eV": [-4.48, -3.13]}, "heaped": {"moment_of_the_cell_muB": 0.0, "highest_filled_and_lowest_empty_level_on_the_mesh_from_the_vacuum_eV": [-5.22, -2.74]}, "clean slab": {"band_edges_from_the_vacuum_on_a_2x2_mesh_through_Gamma_eV": [-6.11, -1.22]}, "D3's_part_of_heaped_less_flat_which_can_jump_with_coordination_eV": 0.68}, "lone_adatom": {"binding_against_the_free_atom_eV": {"r²SCAN+rVV10": 1.52, "PBEsol": 1.4, "rev-vdW-DF2": 1.3, "HSE06+D3(BJ)": 1.57}, "in_r²SCAN+rVV10": {"each_atom's_nearest_in_the_slab_ang": ["O 2.25"], "heights_over_the_clean_slab's_highest_atom_but_H_ang": [2.36], "largest_move_of_a_slab_atom_but_H_ang": 0.11, "bader_charge_e": -0.11, "atoms'_Hirshfeld_moments_muB": [1.4], "moment_of_the_cell_muB": 2.0, "highest_filled_and_lowest_empty_level_on_the_mesh_from_the_vacuum_eV": [-4.03, -2.21]}}, "free_atom's_unpaired_electrons": {"r²SCAN+rVV10": 2.0, "PBEsol": 2.0, "rev-vdW-DF2": 2.0, "HSE06+D3(BJ)": 2.0}, "clean_slab_in_r²SCAN+rVV10": {"band_edges_from_the_vacuum_on_a_2x2_mesh_through_Gamma_eV": [-5.46, -1.36]}, "other_runs": "Those of the lone adatom, the clean slab and the other references are in this pair's record of two atoms, and each smaller cluster's in its own.", "notes_on_the_results": {"doubts": ["The program questioned the state or energy of the lone adatom in HSE06+D3(BJ) (dispersion_reference_change), the free atom in PBEsol (fractionally_occupied_shell) and the free atom in rev-vdW-DF2 (fractionally_occupied_shell)."]}, "run_times": ["relaxations with a learned potential, and not DFT, 5 runs (102 atoms): 1 to 25 s each on one shared H100.", "search for a cluster's structures on the learned potential PET-MAD-S v1.6.0 (102 atoms): 435 s on 8 vCPUs (Intel Xeon).", "search for a cluster's structures on the learned potential PET-OMat-S v1.0.0 (102 atoms): 511 s on 8 vCPUs (AMD EPYC).", "r²SCAN+rVV10 points of a first look at a cluster, in the DFT code, 9 runs (102 atoms): 85 to 729 s each on 8 vCPUs (AMD EPYC, AMD EPYC 9755, Intel Xeon).", "r²SCAN+rVV10 points of a first look at a cluster (first steps chosen on PET-MAD-S v1.6.0, corrected to them), in the DFT code, 8 runs (102 atoms): 135 to 360 s each on 8 vCPUs (AMD EPYC, AMD EPYC 9755, Intel Xeon).", "r²SCAN+rVV10 points of a first look at a cluster (first steps chosen on PET-OMat-S v1.0.0, corrected to them), in the DFT code, 4 runs (102 atoms): 140 to 539 s each on 8 vCPUs (AMD EPYC 9755, Intel Xeon).", "r²SCAN+rVV10 points that relax a cluster (first steps chosen on PET-MAD-S v1.6.0, corrected to them), in the DFT code, 2 runs (102 atoms): 84 to 344 s each on 8 vCPUs (AMD EPYC 9755).", "r²SCAN+rVV10 points that relax a cluster, in the DFT code, 5 runs (102 atoms): 29 to 60 s each on 8 vCPUs (AMD EPYC 9755).", "r²SCAN+rVV10 points that relax a cluster (first steps chosen on PET-OMat-S v1.0.0, corrected to them), in the DFT code (102 atoms): 40 s on 8 vCPUs (AMD EPYC 9755).", "r²SCAN+rVV10 points that relax a cluster, with the search for lower states (first steps chosen on PET-MAD-S v1.6.0, corrected to them), in the DFT code (102 atoms): 441 s on 16 vCPUs (AMD EPYC 9755).", "r²SCAN+rVV10 points that relax a cluster, with the search for lower states, in the DFT code, 3 runs (102 atoms): 111 to 547 s each on 16 vCPUs (AMD EPYC, Intel Xeon).", "PBEsol points that relax a cluster, with the search for lower states (first steps chosen on PET-MAD-S v1.6.0, corrected to them), in the DFT code (102 atoms): 235 s on 16 vCPUs (AMD EPYC).", "rev-vdW-DF2 points that relax a cluster, with the search for lower states (first steps chosen on PET-MAD-S v1.6.0, corrected to them), in the DFT code (102 atoms): 221 s on 16 vCPUs (AMD EPYC).", "HSE06+D3(BJ) single point of a cluster on its slab, with the search for lower states, in the DFT code, 2 runs (102 atoms): 50 to 51 s each on one H100.", "r²SCAN+rVV10 single points of a cluster lifted off its slab, with the search for lower states, in the DFT code, 2 runs (6 atoms): 95 to 381 s each on 8 vCPUs (AMD EPYC 9755).", "PBEsol points that relax a cluster, with the search for lower states, in the DFT code (102 atoms): 101 s on 16 vCPUs (AMD EPYC).", "rev-vdW-DF2 points that relax a cluster, with the search for lower states, in the DFT code (102 atoms): 201 s on 16 vCPUs (Intel Xeon 6975P-C)."]}